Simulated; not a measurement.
{"formula": "LaZnAl11O19", "space_group": "P6_3mc", "property": "infrared spectrum", "method": {"name": "r²SCAN, from the harmonic vibrations at Γ and the Born charges", "program": "dft", "known_error": "In our tests of r²SCAN on 200 measured infrared and Raman lines of 41 crystals, half of the frequencies were within 1.6% and nine in ten within 7%, soft ones worst, but no intensity was compared with a measurement."}, "notes": ["By symmetry, the optical modes are 32E2, seen in Raman spectra alone; 24A1 + 31E1, seen in both Raman and infrared spectra; and 7A2 + 25B1 + 7B2, seen in neither.", "Only a few kinds of bond are examined in naming a mode's motion, so it may also stretch others.", "The lines are at their harmonic, transverse frequencies. Stability away from Γ wasn't calculated. Intensities are areas, averaged over directions and for a mole of the formula as it's written. A relative one has the largest as 100, and is null where symmetry forbids the line. Brackets give the direction of the field that is absorbed. Only the main shares of the kinetic energy are given.", "The remaining notes are on the crystal's structure and ground state.", "The gap in r²SCAN is typically 20 to 30% too narrow, by our tests."], "caution": "Some of these results are doubtful; see the notes after them.", "structure": {"cell": {"a": 5.585, "c": 22.091}, "sites": [["La", "2b", "1/3", "2/3", 0.0003], ["Zn", "2b", "1/3", "2/3", 0.2751], ["Al", "2a", 0, 0, 0.2509], ["Al", "2a", 0, 0, 0.4853], ["Al", "2b", "1/3", "2/3", 0.4367], ["Al", "2b", "1/3", "2/3", 0.558], ["Al", "2b", "1/3", "2/3", 0.7233], ["Al", "6c", 0.1673, 0.8327, 0.8558], ["Al", "6c", 0.1682, 0.8318, 0.1406], ["O", "2a", 0, 0, 0.103], ["O", "2a", 0, 0, 0.4019], ["O", "2b", "1/3", "2/3", 0.1863], ["O", "2b", "1/3", "2/3", 0.805], ["O", "6c", 0.1474, 0.8526, 0.305], ["O", "6c", 0.1566, 0.8434, 0.6976], ["O", "6c", 0.1805, 0.8195, 0.4976], ["O", "6c", 0.4935, 0.5065, 0.8998], ["O", "6c", 0.4962, 0.5038, 0.0966]], "relaxed_in": "r²SCAN", "starting_structure": "a guess, made by putting other elements into another crystal's structure, and relaxing or resizing it with learned potentials"}, "values": {"infrared_active_lines": 55, "strongest_line_cm-1": 432, "its_intensity_km_per_mol": 3498, "total_intensity_km_per_mol": 25053, "highest_polar_longitudinal_frequency_cm-1": 881, "lines": [{"frequency_cm-1": 67, "symmetry": "E2", "relative_intensity": null, "raman_active": true, "kinetic_energy": "La 52%, Al 22%, O 21%"}, {"frequency_cm-1": 73, "symmetry": "E2", "relative_intensity": null, "raman_active": true, "kinetic_energy": "Al 40%, O 39%"}, {"frequency_cm-1": 96, "symmetry": "E1 (⊥ c)", "relative_intensity": 11, "raman_active": true, "kinetic_energy": "La 78%"}, {"frequency_cm-1": 106, "symmetry": "B1", "relative_intensity": null, "raman_active": false, "kinetic_energy": "La 40%, Al 28%, O 22%"}, {"frequency_cm-1": 118, "symmetry": "E2", "relative_intensity": null, "raman_active": true, "kinetic_energy": "La 35%, O 33%, Al 28%"}, {"frequency_cm-1": 126, "symmetry": "B1", "relative_intensity": null, "raman_active": false, "kinetic_energy": "La 47%, O 26%, Al 23%"}, {"frequency_cm-1": 126, "symmetry": "A1 (∥ c)", "relative_intensity": 4, "raman_active": true, "kinetic_energy": "La 78%"}, {"frequency_cm-1": 131, "symmetry": "E1 (⊥ c)", "relative_intensity": 0, "raman_active": true, "kinetic_energy": "Al 46%, O 43%"}, {"frequency_cm-1": 176, "symmetry": "B1", "relative_intensity": null, "raman_active": false, "kinetic_energy": "Zn 37%, Al 35%, O 22%"}, {"frequency_cm-1": 183, "symmetry": "B2", "relative_intensity": null, "raman_active": false, "kinetic_energy": "O 85%, Al 15%"}, {"frequency_cm-1": 184, "symmetry": "A2", "relative_intensity": null, "raman_active": false, "kinetic_energy": "O 85%"}, {"frequency_cm-1": 185, "symmetry": "E1 (⊥ c)", "relative_intensity": 8, "raman_active": true, "kinetic_energy": "O 40%, Al 29%, Zn 29%"}, {"frequency_cm-1": 194, "symmetry": "A1 (∥ c)", "relative_intensity": 2, "raman_active": true, "kinetic_energy": "Zn 83%"}, {"frequency_cm-1": 197, "symmetry": "E2", "relative_intensity": null, "raman_active": true, "kinetic_energy": "Zn 51%, O 30%, Al 19%"}, {"frequency_cm-1": 218, "symmetry": "B1", "relative_intensity": null, "raman_active": false, "kinetic_energy": "Zn 43%, Al 34%, O 21%"}, {"frequency_cm-1": 225, "symmetry": "E1 (⊥ c)", "relative_intensity": 0, "raman_active": true, "kinetic_energy": "O 46%, Zn 31%, Al 23%"}, {"frequency_cm-1": 228, "symmetry": "E2", "relative_intensity": null, "raman_active": true, "kinetic_energy": "O 64%, Al 31%"}, {"frequency_cm-1": 237, "symmetry": "A1 (∥ c)", "relative_intensity": 11, "raman_active": true, "kinetic_energy": "Al 62%, O 35%"}, {"frequency_cm-1": 241, "symmetry": "A2", "relative_intensity": null, "raman_active": false, "kinetic_energy": "Al 71%, O 29%"}, {"frequency_cm-1": 242, "symmetry": "B2", "relative_intensity": null, "raman_active": false, "kinetic_energy": "Al 71%, O 29%"}, {"frequency_cm-1": 255, "symmetry": "E2", "relative_intensity": null, "raman_active": true, "kinetic_energy": "Al 44%, O 43%"}, {"frequency_cm-1": 261, "symmetry": "E1 (⊥ c)", "relative_intensity": 4, "raman_active": true, "kinetic_energy": "O 61%, Al 34%"}, {"frequency_cm-1": 269, "symmetry": "B2", "relative_intensity": null, "raman_active": false, "kinetic_energy": "Al 66%, O 34%"}, {"frequency_cm-1": 271, "symmetry": "A2", "relative_intensity": null, "raman_active": false, "kinetic_energy": "Al 67%, O 33%"}, {"frequency_cm-1": 279, "symmetry": "E2", "relative_intensity": null, "raman_active": true, "kinetic_energy": "Al 56%, O 43%"}, {"frequency_cm-1": 293, "symmetry": "E1 (⊥ c)", "relative_intensity": 2, "raman_active": true, "kinetic_energy": "Al 62%, O 36%"}, {"frequency_cm-1": 298, "symmetry": "B1", "relative_intensity": null, "raman_active": false, "kinetic_energy": "Al 82%, O 18%"}, {"frequency_cm-1": 306, "symmetry": "E1 (⊥ c)", "relative_intensity": 4, "raman_active": true, "kinetic_energy": "Al 56%, O 43%"}, {"frequency_cm-1": 306, "symmetry": "A1 (∥ c)", "relative_intensity": 0, "raman_active": true, "kinetic_energy": "Al 56%, O 43%"}, {"frequency_cm-1": 307, "symmetry": "E2", "relative_intensity": null, "raman_active": true, "kinetic_energy": "Al 52%, O 47%"}, {"frequency_cm-1": 320, "symmetry": "E1 (⊥ c)", "relative_intensity": 4, "raman_active": true, "kinetic_energy": "Al 72%, O 28%"}, {"frequency_cm-1": 324, "symmetry": "E2", "relative_intensity": null, "raman_active": true, "kinetic_energy": "Al 63%, O 37%"}, {"frequency_cm-1": 327, "symmetry": "A1 (∥ c)", "relative_intensity": 0, "raman_active": true, "kinetic_energy": "Al 75%, O 24%"}, {"frequency_cm-1": 340, "symmetry": "E2", "relative_intensity": null, "raman_active": true, "kinetic_energy": "Al 65%, O 35%"}, {"frequency_cm-1": 340, "symmetry": "E1 (⊥ c)", "relative_intensity": 2, "raman_active": true, "kinetic_energy": "Al 51%, O 49%"}, {"frequency_cm-1": 342, "symmetry": "B2", "relative_intensity": null, "raman_active": false, "kinetic_energy": "O 95%"}, {"frequency_cm-1": 342, "symmetry": "A2", "relative_intensity": null, "raman_active": false, "kinetic_energy": "O 95%"}, {"frequency_cm-1": 349, "symmetry": "B1", "relative_intensity": null, "raman_active": false, "kinetic_energy": "Al 66%, O 34%"}, {"frequency_cm-1": 350, "symmetry": "A1 (∥ c)", "relative_intensity": 8, "raman_active": true, "kinetic_energy": "Al 64%, O 35%"}, {"frequency_cm-1": 356, "symmetry": "E1 (⊥ c)", "relative_intensity": 13, "raman_active": true, "kinetic_energy": "O 51%, Al 49%"}, {"frequency_cm-1": 370, "symmetry": "E2", "relative_intensity": null, "raman_active": true, "kinetic_energy": "O 66%, Al 33%"}, {"frequency_cm-1": 381, "symmetry": "E1 (⊥ c)", "relative_intensity": 0, "raman_active": true, "kinetic_energy": "O 59%, Al 41%"}, {"frequency_cm-1": 387, "symmetry": "E2", "relative_intensity": null, "raman_active": true, "kinetic_energy": "O 55%, Al 45%"}, {"frequency_cm-1": 390, "symmetry": "B1", "relative_intensity": null, "raman_active": false, "kinetic_energy": "Al 57%, O 41%"}, {"frequency_cm-1": 395, "symmetry": "E2", "relative_intensity": null, "raman_active": true, "kinetic_energy": "O 58%, Al 42%"}, {"frequency_cm-1": 403, "symmetry": "E1 (⊥ c)", "relative_intensity": 5, "raman_active": true, "kinetic_energy": "O 76%, Al 24%"}, {"frequency_cm-1": 419, "symmetry": "E1 (⊥ c)", "relative_intensity": 12, "raman_active": true, "kinetic_energy": "O 72%, Al 28%"}, {"frequency_cm-1": 419, "symmetry": "A2", "relative_intensity": null, "raman_active": false, "kinetic_energy": "O 98%"}, {"frequency_cm-1": 420, "symmetry": "B2", "relative_intensity": null, "raman_active": false, "kinetic_energy": "O 98%"}, {"frequency_cm-1": 420, "symmetry": "E2", "relative_intensity": null, "raman_active": true, "kinetic_energy": "O 86%"}, {"frequency_cm-1": 425, "symmetry": "E1 (⊥ c)", "relative_intensity": 10, "raman_active": true, "kinetic_energy": "O 79%, Al 20%"}, {"frequency_cm-1": 426, "symmetry": "E2", "relative_intensity": null, "raman_active": true, "kinetic_energy": "O 58%, Al 41%"}, {"frequency_cm-1": 432, "symmetry": "A1 (∥ c)", "relative_intensity": 100, "raman_active": true, "kinetic_energy": "O 57%, Al 43%"}, {"frequency_cm-1": 434, "symmetry": "B1", "relative_intensity": null, "raman_active": false, "kinetic_energy": "O 51%, Al 49%"}, {"frequency_cm-1": 440, "symmetry": "E2", "relative_intensity": null, "raman_active": true, "kinetic_energy": "O 54%, Al 45%"}, {"frequency_cm-1": 441, "symmetry": "E1 (⊥ c)", "relative_intensity": 0, "raman_active": true, "kinetic_energy": "O 62%, Al 38%"}, {"frequency_cm-1": 445, "symmetry": "E2", "relative_intensity": null, "raman_active": true, "kinetic_energy": "O 75%, Al 24%"}, {"frequency_cm-1": 455, "symmetry": "B1", "relative_intensity": null, "raman_active": false, "kinetic_energy": "O 83%, Al 17%"}, {"frequency_cm-1": 455, "symmetry": "A1 (∥ c)", "relative_intensity": 22, "raman_active": true, "kinetic_energy": "O 74%, Al 26%"}, {"frequency_cm-1": 459, "symmetry": "E1 (⊥ c)", "relative_intensity": 83, "raman_active": true, "kinetic_energy": "O 51%, Al 47%"}, {"frequency_cm-1": 466, "symmetry": "E1 (⊥ c)", "relative_intensity": 7, "raman_active": true, "kinetic_energy": "O 74%, Al 26%"}, {"frequency_cm-1": 470, "symmetry": "E2", "relative_intensity": null, "raman_active": true, "kinetic_energy": "O 73%, Al 26%"}, {"frequency_cm-1": 490, "symmetry": "A1 (∥ c)", "relative_intensity": 17, "raman_active": true, "kinetic_energy": "O 68%, Al 31%"}, {"frequency_cm-1": 506, "symmetry": "E2", "relative_intensity": null, "raman_active": true, "kinetic_energy": "O 61%, Al 38%", "motion": "stretches Al–O"}, {"frequency_cm-1": 506, "symmetry": "E1 (⊥ c)", "relative_intensity": 37, "raman_active": true, "kinetic_energy": "O 60%, Al 38%", "motion": "stretches Al–O"}, {"frequency_cm-1": 508, "symmetry": "A1 (∥ c)", "relative_intensity": 4, "raman_active": true, "kinetic_energy": "Al 75%, O 25%"}, {"frequency_cm-1": 515, "symmetry": "E1 (⊥ c)", "relative_intensity": 3, "raman_active": true, "kinetic_energy": "O 59%, Al 41%", "motion": "stretches Al–O"}, {"frequency_cm-1": 521, "symmetry": "E2", "relative_intensity": null, "raman_active": true, "kinetic_energy": "O 61%, Al 37%", "motion": "stretches Al–O"}, {"frequency_cm-1": 525, "symmetry": "B1", "relative_intensity": null, "raman_active": false, "kinetic_energy": "O 61%, Al 39%"}, {"frequency_cm-1": 532, "symmetry": "B1", "relative_intensity": null, "raman_active": false, "kinetic_energy": "O 51%, Al 47%"}, {"frequency_cm-1": 535, "symmetry": "B2", "relative_intensity": null, "raman_active": false, "kinetic_energy": "O 83%, Al 17%", "motion": "stretches Al–O"}, {"frequency_cm-1": 535, "symmetry": "A2", "relative_intensity": null, "raman_active": false, "kinetic_energy": "O 83%, Al 17%", "motion": "stretches Al–O"}, {"frequency_cm-1": 541, "symmetry": "E2", "relative_intensity": null, "raman_active": true, "kinetic_energy": "O 69%, Al 31%", "motion": "stretches Al–O"}, {"frequency_cm-1": 543, "symmetry": "E1 (⊥ c)", "relative_intensity": 63, "raman_active": true, "kinetic_energy": "O 71%, Al 29%", "motion": "stretches Al–O"}, {"frequency_cm-1": 543, "symmetry": "A1 (∥ c)", "relative_intensity": 10, "raman_active": true, "kinetic_energy": "O 66%, Al 33%"}, {"frequency_cm-1": 551, "symmetry": "E2", "relative_intensity": null, "raman_active": true, "kinetic_energy": "Al 51%, O 45%"}, {"frequency_cm-1": 553, "symmetry": "E1 (⊥ c)", "relative_intensity": 0, "raman_active": true, "kinetic_energy": "Al 56%, O 40%"}, {"frequency_cm-1": 559, "symmetry": "B1", "relative_intensity": null, "raman_active": false, "kinetic_energy": "O 73%, Al 27%"}, {"frequency_cm-1": 559, "symmetry": "A1 (∥ c)", "relative_intensity": 5, "raman_active": true, "kinetic_energy": "O 85%"}, {"frequency_cm-1": 565, "symmetry": "A2", "relative_intensity": null, "raman_active": false, "kinetic_energy": "O 77%, Al 23%", "motion": "stretches Al–O"}, {"frequency_cm-1": 565, "symmetry": "B2", "relative_intensity": null, "raman_active": false, "kinetic_energy": "O 77%, Al 23%", "motion": "stretches Al–O"}, {"frequency_cm-1": 573, "symmetry": "E1 (⊥ c)", "relative_intensity": 41, "raman_active": true, "kinetic_energy": "O 76%, Al 24%", "motion": "stretches Al–O"}, {"frequency_cm-1": 575, "symmetry": "E2", "relative_intensity": null, "raman_active": true, "kinetic_energy": "O 74%, Al 26%", "motion": "stretches Al–O"}, {"frequency_cm-1": 588, "symmetry": "E2", "relative_intensity": null, "raman_active": true, "kinetic_energy": "O 67%, Al 33%", "motion": "stretches Al–O"}, {"frequency_cm-1": 589, "symmetry": "E1 (⊥ c)", "relative_intensity": 59, "raman_active": true, "kinetic_energy": "O 71%, Al 29%", "motion": "stretches Al–O"}, {"frequency_cm-1": 593, "symmetry": "B1", "relative_intensity": null, "raman_active": false, "kinetic_energy": "O 69%, Al 30%", "motion": "stretches Al–O"}, {"frequency_cm-1": 597, "symmetry": "A1 (∥ c)", "relative_intensity": 0, "raman_active": true, "kinetic_energy": "O 75%, Al 24%", "motion": "stretches Al–O"}, {"frequency_cm-1": 608, "symmetry": "E2", "relative_intensity": null, "raman_active": true, "kinetic_energy": "Al 57%, O 42%"}, {"frequency_cm-1": 608, "symmetry": "E1 (⊥ c)", "relative_intensity": 0, "raman_active": true, "kinetic_energy": "Al 57%, O 42%"}, {"frequency_cm-1": 615, "symmetry": "B1", "relative_intensity": null, "raman_active": false, "kinetic_energy": "O 76%, Al 23%", "motion": "stretches Al–O"}, {"frequency_cm-1": 631, "symmetry": "A1 (∥ c)", "relative_intensity": 0, "raman_active": true, "kinetic_energy": "Al 64%, O 36%", "motion": "stretches Al–O"}, {"frequency_cm-1": 638, "symmetry": "B1", "relative_intensity": null, "raman_active": false, "kinetic_energy": "Al 54%, O 46%", "motion": "stretches Al–O"}, {"frequency_cm-1": 648, "symmetry": "E1 (⊥ c)", "relative_intensity": 41, "raman_active": true, "kinetic_energy": "O 87%", "motion": "stretches Al–O"}, {"frequency_cm-1": 650, "symmetry": "E2", "relative_intensity": null, "raman_active": true, "kinetic_energy": "O 88%", "motion": "stretches Al–O"}, {"frequency_cm-1": 658, "symmetry": "E2", "relative_intensity": null, "raman_active": true, "kinetic_energy": "O 79%, Al 21%", "motion": "stretches Al–O"}, {"frequency_cm-1": 660, "symmetry": "E1 (⊥ c)", "relative_intensity": 13, "raman_active": true, "kinetic_energy": "O 81%, Al 19%", "motion": "stretches Al–O"}, {"frequency_cm-1": 663, "symmetry": "A1 (∥ c)", "relative_intensity": 7, "raman_active": true, "kinetic_energy": "O 63%, Al 37%", "motion": "stretches Al–O"}, {"frequency_cm-1": 670, "symmetry": "A1 (∥ c)", "relative_intensity": 5, "raman_active": true, "kinetic_energy": "Al 80%, O 19%", "motion": "stretches Al–O"}, {"frequency_cm-1": 671, "symmetry": "B1", "relative_intensity": null, "raman_active": false, "kinetic_energy": "Al 61%, O 39%", "motion": "stretches Al–O"}, {"frequency_cm-1": 678, "symmetry": "E2", "relative_intensity": null, "raman_active": true, "kinetic_energy": "O 82%, Al 18%", "motion": "stretches Al–O"}, {"frequency_cm-1": 679, "symmetry": "E1 (⊥ c)", "relative_intensity": 0, "raman_active": true, "kinetic_energy": "O 86%", "motion": "stretches Al–O"}, {"frequency_cm-1": 683, "symmetry": "B1", "relative_intensity": null, "raman_active": false, "kinetic_energy": "Al 81%, O 19%", "motion": "stretches Al–O"}, {"frequency_cm-1": 684, "symmetry": "E2", "relative_intensity": null, "raman_active": true, "kinetic_energy": "O 88%", "motion": "stretches Al–O"}, {"frequency_cm-1": 684, "symmetry": "E1 (⊥ c)", "relative_intensity": 14, "raman_active": true, "kinetic_energy": "O 82%, Al 17%", "motion": "stretches Al–O"}, {"frequency_cm-1": 697, "symmetry": "E2", "relative_intensity": null, "raman_active": true, "kinetic_energy": "O 84%, Al 16%", "motion": "stretches Al–O"}, {"frequency_cm-1": 697, "symmetry": "E1 (⊥ c)", "relative_intensity": 1, "raman_active": true, "kinetic_energy": "O 82%, Al 18%", "motion": "stretches Al–O"}, {"frequency_cm-1": 709, "symmetry": "A1 (∥ c)", "relative_intensity": 11, "raman_active": true, "kinetic_energy": "O 67%, Al 33%", "motion": "stretches Al–O"}, {"frequency_cm-1": 711, "symmetry": "E1 (⊥ c)", "relative_intensity": 7, "raman_active": true, "kinetic_energy": "O 82%, Al 18%", "motion": "stretches Al–O"}, {"frequency_cm-1": 713, "symmetry": "E2", "relative_intensity": null, "raman_active": true, "kinetic_energy": "O 80%, Al 20%", "motion": "stretches Al–O"}, {"frequency_cm-1": 720, "symmetry": "B1", "relative_intensity": null, "raman_active": false, "kinetic_energy": "O 76%, Al 24%", "motion": "stretches Al–O"}, {"frequency_cm-1": 739, "symmetry": "E2", "relative_intensity": null, "raman_active": true, "kinetic_energy": "O 63%, Al 37%", "motion": "stretches Al–O"}, {"frequency_cm-1": 740, "symmetry": "E1 (⊥ c)", "relative_intensity": 33, "raman_active": true, "kinetic_energy": "O 63%, Al 37%", "motion": "stretches Al–O"}, {"frequency_cm-1": 743, "symmetry": "A1 (∥ c)", "relative_intensity": 23, "raman_active": true, "kinetic_energy": "O 61%, Al 39%", "motion": "stretches Al–O"}, {"frequency_cm-1": 763, "symmetry": "B1", "relative_intensity": null, "raman_active": false, "kinetic_energy": "O 90%", "motion": "stretches Al–O"}, {"frequency_cm-1": 767, "symmetry": "A1 (∥ c)", "relative_intensity": 3, "raman_active": true, "kinetic_energy": "O 87%", "motion": "stretches Al–O"}, {"frequency_cm-1": 775, "symmetry": "A1 (∥ c)", "relative_intensity": 4, "raman_active": true, "kinetic_energy": "O 93%", "motion": "stretches Al–O"}, {"frequency_cm-1": 777, "symmetry": "B1", "relative_intensity": null, "raman_active": false, "kinetic_energy": "O 93%", "motion": "stretches Al–O"}, {"frequency_cm-1": 793, "symmetry": "B1", "relative_intensity": null, "raman_active": false, "kinetic_energy": "O 90%", "motion": "stretches Al–O"}, {"frequency_cm-1": 802, "symmetry": "A1 (∥ c)", "relative_intensity": 1, "raman_active": true, "kinetic_energy": "O 92%", "motion": "stretches Al–O"}, {"frequency_cm-1": 818, "symmetry": "A1 (∥ c)", "relative_intensity": 0, "raman_active": true, "kinetic_energy": "O 95%"}, {"frequency_cm-1": 819, "symmetry": "B1", "relative_intensity": null, "raman_active": false, "kinetic_energy": "O 96%"}, {"frequency_cm-1": 823, "symmetry": "A1 (∥ c)", "relative_intensity": 0, "raman_active": true, "kinetic_energy": "O 80%, Al 19%", "motion": "stretches Al–O"}, {"frequency_cm-1": 828, "symmetry": "B1", "relative_intensity": null, "raman_active": false, "kinetic_energy": "O 81%, Al 19%", "motion": "stretches Al–O"}, {"frequency_cm-1": 859, "symmetry": "B1", "relative_intensity": null, "raman_active": false, "kinetic_energy": "O 62%, Al 38%", "motion": "stretches Al–O"}, {"frequency_cm-1": 867, "symmetry": "A1 (∥ c)", "relative_intensity": 0, "raman_active": true, "kinetic_energy": "O 63%, Al 37%", "motion": "stretches Al–O"}, {"frequency_cm-1": 882, "symmetry": "B1", "relative_intensity": null, "raman_active": false, "kinetic_energy": "O 59%, Al 41%", "motion": "stretches Al–O"}]}, "ground_state": {"method": "r²SCAN", "program": "dft", "energy_above_hull_meV_per_atom": 0, "magnetic_order": "none"}, "notes_on_the_results": {"notes": ["The second strongest line, at 459 cm⁻¹, is 83% as strong as the strongest, so a small error could make them change places.", "The Born charges, as means over directions and each element's atoms, are 4.19 for La, 2.11 for Zn, 2.92 for Al and −2.02 for O. A line's dipole needn't follow from the mean Born charges, since their principal values run from −2.42 to −1.67 for O."]}, "run_times": {"this_property": ["r²SCAN DFPT Γ-point phonons, permittivity and Born charges with their ground state (64 atoms, 16 k-points, further k-points of its own for the field's response): 4.2 min on 16 vCPUs (Intel Xeon)."]}}